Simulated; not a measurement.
{"material": "F-43m CdSe(110) on Pbcn CaB₂O₄(001)", "family": "junctions of semiconductors and insulators", "design": {"substrate": "CaB2O4", "film": "CdSe F-43m", "fit": 1}, "method": "One abrupt interface between two stoichiometric slabs in vacuum, at 0 K, with the film strained to the substrate. Indices are on the axes of each space group's standard setting. Each crystal was relaxed beforehand in r²SCAN+rVV10 in VASP. The learned potential PET-MAD ranked its faces and endings, and with D3 chose the arrangement, and but for magnetic metals and some other magnets set the film's thinning and inner displacements and each slab's far face, which DFT holds as they are. r²SCAN+rVV10 in our DFT code (PAW, 480 eV, dipole correction) relaxed up to 6 Å on each side of the interface, and the same atoms of each slab alone, for up to three pairs of endings. The values are those of the pair with the highest work of separation less the cost of its two cuts, which is the potential's less what the bare slabs gain in DFT. Band edges are those of the unstrained bulk crystals in HSE06, plus any spin–orbit shift from r²SCAN in VASP, lined up by the atoms' potentials in each slab's middle, and followed to the interface along any field there.", "check_against_measurements": {"summary": "The valence offsets were compared with published measurements on 103 pairs, whatever face was measured, and the conduction offsets on 40, many of them derived from measured gaps. They were 0.91 and 0.93 eV off (root mean square). Half of the valence offsets were within 0.38 eV, but 19 missed by over 1 eV, and the worst by 3.9 eV. Sorted afterwards, those with a face that is said to be made neutral by a partly filled plane, or with a warning of a field, did no better than predicting no change, and those with a gap of over 6 eV were about 1.2 eV off. The work and the dipole are unchecked. About a fifth of the library was added after this comparison: most of its magnets, ordered alloys and semimetals, every crystal of over 24 atoms, and those with Pr, Nd or a noble gas.", "properties": {"valence offset": {"bar": "missed, with a mean error in a change of 0.92 eV, against a bar of 0.35 and 1.76 for predicting no change", "least_change_taken_as_resolved": "0.95 eV"}, "conduction offset": {"bar": "missed, with a mean error in a change of 0.70 eV, against a bar of 0.35 and 1.42 for predicting no change", "least_change_taken_as_resolved": "0.95 eV"}}}, "known_limit": "Our DFT code often warns that a k-mesh, which is shifted off Γ, lacks the crystal's symmetry. For 107 bulk crystals with that warning, the HSE06 gaps were within 0.1 eV of VASP's. Its effect on the slabs is untested.", "warnings": ["Only those faces of CaB₂O₄ that have small cells were tried, so it may have one of lower energy.", "Nothing tests how far the two crystals would react in time, or whether this interface could be grown. Other faces, endings or oxygen contents can give very different values."], "substrate": {"formula": "CaB2O4", "space_group": "Pbcn", "lattice_lengths_A": [11.622, 4.276, 6.104], "face": "(001)", "cells_in_the_ending": 1, "outer_planes_before_relaxing": "B₂O₂, O₂ at 0.3 Å, Ca₂ at 1.0 Å, B₂O₂ at 1.6 Å", "on_the_relaxed_bare_face": "each element's outermost atom lies at a depth of 0.0 Å for B, 0.0 Å for O and 0.8 Å for Ca", "hse06_gap_eV": 7.22, "r2scan_rvv10_gap_without_spin_orbit_coupling_eV": 5.96, "spin_orbit_coupling_included": false, "bare_ionisation_energy_eV": 7.33, "bare_electron_affinity_eV": 0.11}, "film": {"formula": "CdSe", "space_group": "F-43m", "lattice_lengths_A": [6.111, 6.111, 6.111], "face": "(110)", "cells_in_the_ending": 1, "outer_planes_before_relaxing": "CdSe, CdSe at 2.2 Å", "on_the_relaxed_bare_face": "each element's outermost atom lies at a depth of 0.0 Å for Se and 0.7 Å for Cd", "note": "The lattice lengths are the unstrained crystal's, and the bare levels the strained film's.", "hse06_gap_eV": 1.39, "r2scan_rvv10_gap_without_spin_orbit_coupling_eV": 1.01, "spin_orbit_coupling_included": true, "bare_ionisation_energy_eV": 6.13, "bare_electron_affinity_eV": 4.74}, "fit": "2 cells of CdSe(110) on 1 of CaB₂O₄(001), with [1-10] along [010], in 49.7 Å² and 128 atoms; the film is strained by −1.0% and −4.9% in the plane and +3.5% along its normal", "values": {"valence_offset_eV": 1.86, "conduction_offset_eV": -3.97, "work_of_separation_J_per_m2": 0.36, "shortest_distance_across_A": 2.28, "interface_dipole_eV": 0.65, "alignment": "straddling (type I), with the lower conduction edge in CdSe and the higher valence edge in CdSe"}, "standard_errors": {}, "definitions": {"valence_offset_eV": "The film's valence edge less the substrate's.", "conduction_offset_eV": "The film's conduction edge less the substrate's.", "work_of_separation_J_per_m2": "The energy to part the interface into two relaxed slabs, with the film still strained.", "shortest_distance_across_A": "The shortest distance between an atom of the substrate and one of the film.", "interface_dipole_eV": "How far joining raises the film's levels against the substrate's, from where a common vacuum level puts them."}, "search": ["the learned potential PET-MAD, with D3's dispersion, relaxed 32 placings, and has a work of separation of 0.39 J/m² for this one", "CaB₂O₄ ends, before relaxing and in one cell of its face, in B₂O₂, O₂ at 0.3 Å, Ca₂ at 1.0 Å, B₂O₂ at 1.6 Å", "CdSe ends, before relaxing and in one cell of its face, in CdSe, CdSe at 2.2 Å"], "other_endings": [], "bonding": "shortest distance across 2.28 Å (Cd–O, the film's atom first); contacts within 1.17 times their covalent radii and 0.7 Å of both atoms' shortest: Cd–O 2.0 per nm² at 2.28 Å, Se–Ca 2.0 per nm² at 3.17 Å", "structure": {"cell_A": [[4.276, 0.0, 0.0], [0.0, 11.622, 0.0], [0.0, 0.0, 56.0]], "symbols": "O O B B O O Ca Ca O O B B O O O O B B O O Ca Ca O O B B O O O O B B O O Ca Ca O O B B O O O O B B O O Ca Ca O O B B O O O O B B O O Ca Ca O O B B O O O O B B O O Ca Ca O O B B O O Cd Se Cd Se Cd Se Cd Se Cd Se Cd Se Cd Se Cd Se Cd Se Cd Se Cd Se Cd Se Cd Se Cd Se Cd Se Cd Se Cd Se Cd Se Cd Se Cd Se Cd Se Cd Se", "substrate_atoms": 84, "positions_from_the_learned_potential_A": [[3.28, 4.85, 7.1], [1.14, 0.95, 7.11], [3.69, 3.6, 7.08], [1.55, 2.21, 7.08], [2.94, 2.42, 7.11], [0.8, 3.38, 7.11], [3.38, 0.09, 7.85], [1.24, 5.72, 7.84], [0.58, 8.21, 8.04], [2.72, 9.22, 8.04], [1.35, 9.34, 8.35], [3.49, 8.09, 8.35], [0.89, 10.47, 8.85], [3.04, 6.96, 8.85], [3.3, 1.01, 9.92], [1.16, 4.8, 9.92], [2.86, 2.24, 10.14], [0.73, 3.57, 10.14], [3.62, 3.39, 10.28], [1.48, 2.42, 10.28], [0.99, 11.59, 10.87], [3.12, 5.84, 10.87], [1.47, 9.21, 11.57], [3.61, 8.22, 11.57], [0.71, 8.05, 11.67], [2.85, 9.38, 11.67], [1.15, 6.81, 11.83], [3.29, 10.62, 11.83], [3.13, 4.81, 12.97], [0.99, 1.0, 12.97], [3.56, 3.58, 13.17], [1.42, 2.24, 13.17], [2.81, 2.41, 13.3], [0.67, 3.4, 13.3], [3.3, 0.0, 13.92], [1.16, 5.81, 13.92], [0.67, 8.22, 14.55], [2.81, 9.21, 14.55], [1.42, 9.39, 14.68], [3.56, 8.05, 14.68], [0.99, 10.62, 14.88], [3.13, 6.81, 14.88], [3.29, 1.0, 16.02], [1.15, 4.81, 16.02], [2.85, 2.24, 16.22], [0.72, 3.58, 16.22], [3.61, 3.4, 16.35], [1.47, 2.41, 16.35], [0.98, 0.0, 16.98], [3.11, 5.81, 16.98], [1.47, 9.21, 17.6], [3.61, 8.22, 17.6], [0.72, 8.05, 17.73], [2.85, 9.39, 17.73], [1.15, 6.81, 17.93], [3.29, 10.62, 17.93], [3.14, 4.86, 19.12], [0.98, 1.04, 19.06], [3.56, 3.61, 19.26], [1.42, 2.27, 19.24], [2.81, 2.45, 19.31], [0.67, 3.43, 19.42], [3.26, 0.04, 19.99], [1.16, 5.81, 20.07], [0.63, 8.2, 20.63], [2.77, 9.17, 20.53], [1.39, 9.36, 20.68], [3.53, 8.04, 20.78], [0.97, 10.61, 20.85], [3.09, 6.83, 21.11], [3.31, 1.2, 21.98], [1.16, 4.86, 22.23], [2.86, 2.35, 22.43], [0.72, 3.64, 22.52], [3.62, 3.49, 22.7], [1.48, 2.48, 22.7], [0.95, 11.58, 22.88], [3.06, 5.87, 23.19], [1.38, 9.22, 23.72], [3.52, 8.23, 23.83], [0.63, 8.09, 23.95], [2.77, 9.39, 23.63], [1.08, 6.86, 24.22], [3.19, 10.59, 23.3], [1.07, 0.35, 48.17], [3.21, 10.75, 48.92], [3.21, 9.54, 46.6], [1.07, 8.02, 46.4], [1.07, 0.77, 44.19], [3.21, 10.88, 44.28], [3.2, 9.54, 42.0], [1.07, 8.02, 42.0], [1.07, 0.82, 39.77], [3.2, 10.93, 39.77], [3.2, 9.54, 37.53], [1.07, 8.02, 37.53], [1.07, 0.82, 35.29], [3.2, 10.93, 35.29], [3.2, 9.54, 33.06], [1.07, 8.02, 33.06], [1.07, 0.66, 30.95], [3.2, 10.77, 30.73], [3.22, 9.42, 28.38], [1.08, 7.87, 28.36], [1.1, 0.57, 27.2], [3.24, 11.05, 26.34], [1.07, 6.16, 48.17], [3.21, 4.94, 48.92], [3.21, 3.73, 46.6], [1.07, 2.21, 46.4], [1.07, 6.58, 44.19], [3.21, 5.07, 44.28], [3.2, 3.72, 42.0], [1.07, 2.21, 42.0], [1.07, 6.63, 39.77], [3.2, 5.12, 39.77], [3.2, 3.72, 37.53], [1.07, 2.21, 37.53], [1.07, 6.63, 35.29], [3.2, 5.12, 35.29], [3.2, 3.72, 33.06], [1.07, 2.21, 33.06], [1.07, 6.72, 30.75], [3.21, 5.22, 30.87], [3.19, 3.87, 28.6], [1.06, 2.39, 28.97], [1.06, 6.11, 26.35], [3.19, 4.61, 26.12]], "relaxed_positions_A": [[3.28, 4.85, 7.1], [1.14, 0.95, 7.11], [3.69, 3.6, 7.08], [1.55, 2.21, 7.08], [2.94, 2.42, 7.11], [0.8, 3.38, 7.11], [3.38, 0.09, 7.85], [1.24, 5.72, 7.84], [0.58, 8.21, 8.04], [2.72, 9.22, 8.04], [1.35, 9.34, 8.35], [3.49, 8.09, 8.35], [0.89, 10.47, 8.85], [3.04, 6.96, 8.85], [3.3, 1.01, 9.92], [1.16, 4.8, 9.92], [2.86, 2.24, 10.14], [0.73, 3.57, 10.14], [3.62, 3.39, 10.28], [1.48, 2.42, 10.28], [0.99, 11.59, 10.87], [3.12, 5.84, 10.87], [1.47, 9.21, 11.57], [3.61, 8.22, 11.57], [0.71, 8.05, 11.67], [2.85, 9.38, 11.67], [1.15, 6.81, 11.83], [3.29, 10.62, 11.83], [3.13, 4.81, 12.97], [0.99, 1.0, 12.97], [3.56, 3.58, 13.17], [1.42, 2.24, 13.17], [2.81, 2.41, 13.3], [0.67, 3.4, 13.3], [3.3, 0.0, 13.92], [1.16, 5.81, 13.92], [0.67, 8.22, 14.55], [2.81, 9.21, 14.55], [1.42, 9.39, 14.68], [3.56, 8.05, 14.68], [0.99, 10.62, 14.88], [3.13, 6.81, 14.88], [3.29, 1.0, 16.02], [1.15, 4.81, 16.02], [2.85, 2.24, 16.22], [0.72, 3.58, 16.22], [3.61, 3.4, 16.35], [1.47, 2.41, 16.35], [0.98, 0.0, 16.98], [3.11, 5.81, 16.98], [1.47, 9.21, 17.6], [3.61, 8.22, 17.6], [0.72, 8.05, 17.73], [2.85, 9.39, 17.73], [1.15, 6.81, 17.93], [3.29, 10.62, 17.93], [3.13, 4.86, 19.11], [0.97, 1.04, 19.05], [3.55, 3.61, 19.26], [1.41, 2.27, 19.24], [2.8, 2.45, 19.3], [0.66, 3.43, 19.42], [3.26, 0.03, 19.99], [1.16, 5.81, 20.07], [0.63, 8.2, 20.62], [2.76, 9.16, 20.5], [1.39, 9.36, 20.67], [3.52, 8.04, 20.77], [0.97, 10.61, 20.84], [3.08, 6.83, 21.12], [3.33, 1.21, 21.97], [1.18, 4.84, 22.22], [2.87, 2.36, 22.43], [0.73, 3.63, 22.52], [3.62, 3.49, 22.71], [1.49, 2.48, 22.7], [0.94, 11.57, 22.89], [3.06, 5.87, 23.2], [1.36, 9.22, 23.74], [3.51, 8.23, 23.85], [0.61, 8.09, 23.96], [2.76, 9.39, 23.62], [1.07, 6.85, 24.21], [3.17, 10.57, 23.24], [1.08, 0.35, 48.18], [3.21, 10.75, 48.93], [3.21, 9.55, 46.61], [1.07, 8.02, 46.4], [1.07, 0.78, 44.19], [3.21, 10.88, 44.29], [3.21, 9.54, 42.01], [1.07, 8.02, 42.01], [1.07, 0.82, 39.77], [3.21, 10.93, 39.77], [3.21, 9.54, 37.54], [1.07, 8.02, 37.54], [1.07, 0.82, 35.3], [3.21, 10.93, 35.3], [3.21, 9.54, 33.06], [1.07, 8.02, 33.06], [1.06, 0.67, 30.95], [3.2, 10.77, 30.73], [3.22, 9.42, 28.4], [1.08, 7.87, 28.36], [1.12, 0.57, 27.18], [3.26, 11.04, 26.33], [1.08, 6.16, 48.18], [3.21, 4.94, 48.93], [3.21, 3.73, 46.61], [1.07, 2.21, 46.4], [1.07, 6.59, 44.19], [3.21, 5.07, 44.29], [3.21, 3.73, 42.01], [1.07, 2.21, 42.01], [1.07, 6.63, 39.77], [3.21, 5.12, 39.77], [3.21, 3.73, 37.54], [1.07, 2.21, 37.54], [1.07, 6.63, 35.3], [3.21, 5.12, 35.3], [3.21, 3.73, 33.06], [1.07, 2.21, 33.06], [1.07, 6.73, 30.77], [3.21, 5.22, 30.86], [3.2, 3.87, 28.61], [1.06, 2.38, 28.95], [1.06, 6.11, 26.36], [3.19, 4.61, 26.11]], "largest_force_eV_per_A": 0.064}, "run_times": ["structure search with the learned potential PET-MAD and D3 (128 atoms): 554 s on 16 vCPUs (AMD EPYC).", "r²SCAN+rVV10 potentials and edges of a bulk crystal in our DFT code, 2 runs (2 to 28 atoms): 6 to 9 s each on 16 vCPUs (AMD EPYC, Intel Xeon).", "HSE06 band edges of a bulk crystal in our DFT code (28 atoms): 10 s on 60 vCPUs (AMD EPYC).", "HSE06 band edges of a bulk crystal in our DFT code (2 atoms): 11 s on 16 vCPUs (Intel Xeon).", "r²SCAN+rVV10 relaxation of a slab in our DFT code, 3 runs (44 to 128 atoms): 41 to 426 s each on 16 vCPUs (AMD EPYC, Intel Xeon).", "r²SCAN+rVV10 single point of a slab in our DFT code, 3 runs (44 to 128 atoms): 30 to 123 s each on 16 vCPUs (AMD EPYC, Intel Xeon)."]}